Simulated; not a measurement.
{"property": "segregation of a dopant, solute or vacancy to a planar fault", "host": "SiC", "host_structure": "zinc-blende", "fault": "antiphase boundary on (1 1 0)", "guest": "Ge on a site of C, neutral", "series": ["Guests on sites of C at the antiphase boundary on (1 1 0) in zinc-blende SiC"], "definition": "A segregation energy is that of the cell with the guest at a site, less that with it at the reference, 8.5 Å from the fault's middle. A negative one means that the fault binds the guest. The two elements change places across the boundary, so that as built like atoms bond, as many of each. As the clean fault relaxed, its two sides moved 0.4 Å sideways from the ideal structure's. The record is for this charge alone, which needn't be the stable one.", "method": "r²SCAN, with plane waves and PAW, in a fixed periodic cell of 352 sites, in which the faults lie 17 Å apart and the guest 10.7 Å from its images. The learned potential PET-MAD, which knows no charge, relaxed 24 starts, with the guest or its neighbours pushed off each site. r²SCAN relaxed every atom, from each ideal site, shaken and without symmetry. The plane waves faded out smoothly about a cutoff of 390 eV, with Gaussian smearing of 0.01 eV, and energies are taken to zero width. The k-mesh was 2×2×1, shifted off Γ. The DFT code's search for lower electronic states ran on each final structure, and included magnetic ones. HSE06 and PBEsol repeated the main sites as single points on r²SCAN's structures, at 390 and 390 eV. The structures were scaled by 1.000 for PBEsol, which brings the pure host to that functional's own volume. There is no spin–orbit coupling, and no vibration or temperature. Neighbours are listed out to 2.30 Å, or to 1.22 times the nearest one's distance if that is more.", "known_errors": "No segregation energy has been checked against a measurement. Wider or longer cells moved ten guests' energies by 0.003 eV (3%) on average, and at most by 0.019. A search with about three times the starts, and harder shakes, changed one of 32 cases drawn at random by over 0.01 eV: an interstitial H, by 0.08. None of those guests had a lone pair.", "doubts": ["Some of these results are doubtful; see the notes after them."], "segregation_energy_on_the_site_nearest_the_fault's_middle_eV": {"r2SCAN": -2.283, "HSE06": -2.266, "PBEsol": -2.076}, "agreement": "The methods agree on the sign. They span 0.207, or 9% of their mean size.", "sites": [{"height_ang": -0.74, "segregation_energy_eV": {"r2SCAN": -2.283, "HSE06": -2.266, "PBEsol": -2.076}, "r2SCAN": {"without_the_guest": {"neighbours_ang": "1 C at 1.638, 2 Si at 1.894, 1 Si at 1.925"}, "neighbours_ang": "1 C at 1.907, 2 Si at 2.202, 1 Si at 2.249", "move_off_the_site_ang": 0.11, "gap_on_a_mesh_that_misses_the_band_edges_eV": 1.34}}, {"height_ang": -2.4, "segregation_energy_eV": {"r2SCAN": 0.098, "HSE06": 0.106, "PBEsol": 0.073}, "r2SCAN": {"without_the_guest": {"neighbours_ang": "2 Si at 1.868, 2 Si at 1.884"}, "neighbours_ang": "3 Si at 2.159, 1 Si at 2.164", "move_off_the_site_ang": 0.04, "gap_on_a_mesh_that_misses_the_band_edges_eV": 1.22}}, {"height_ang": -3.88, "segregation_energy_eV": {"r2SCAN": -0.311}, "r2SCAN": {"without_the_guest": {"neighbours_ang": "2 Si at 1.886, 2 Si at 1.899"}, "neighbours_ang": "2 Si at 2.165, 2 Si at 2.181", "move_off_the_site_ang": 0.02, "gap_on_a_mesh_that_misses_the_band_edges_eV": 1.31}}, {"height_ang": -5.44, "segregation_energy_eV": {"r2SCAN": 0.053}, "r2SCAN": {"without_the_guest": {"neighbours_ang": "2 Si at 1.881, 2 Si at 1.886"}, "neighbours_ang": "4 Si at 2.161", "move_off_the_site_ang": 0.01, "gap_on_a_mesh_that_misses_the_band_edges_eV": 1.31}}, {"height_ang": -6.97, "segregation_energy_eV": {"r2SCAN": -0.142}, "r2SCAN": {"without_the_guest": {"neighbours_ang": "4 Si at 1.889"}, "neighbours_ang": "2 Si at 2.164, 2 Si at 2.171", "move_off_the_site_ang": 0.01, "gap_on_a_mesh_that_misses_the_band_edges_eV": 1.34}}, {"height_ang": 8.52, "role": "the reference", "stands_at_eV": 0.0, "r2SCAN": {"without_the_guest": {"neighbours_ang": "4 Si at 1.885"}, "neighbours_ang": "4 Si at 2.163", "move_off_the_site_ang": 0.0, "gap_on_a_mesh_that_misses_the_band_edges_eV": 1.33}}], "relaxation_volume_at_the_reference_from_the_cell's_pressure_r2SCAN_ang3": 16.7, "clean_fault_r2SCAN": {"energy_mJ_per_m2": 2265, "expansion_along_the_normal_ang": 0.091, "volume_for_each_site_ang3": 10.39}, "perfect_crystal_r2SCAN": {"space_group": "F-43m (216)", "unstrained_cell_to_which_the_indices_refer": {"a_ang": 4.356, "b_ang": 4.356, "c_ang": 4.356, "alpha": 90.0, "beta": 90.0, "gamma": 90.0}, "bulk_modulus_at_fixed_shape_and_sites_GPa": 227, "unstrained_gap_eV": 1.72}, "structures_r2SCAN": {"about": "The atoms are those nearest the guest, in Å from it, with z along the fault's normal.", "cell_ang": [[6.161, -8.713, 0.0], [6.161, 8.713, 0.0], [0.0, 0.0, 34.066]], "at_a_height_of_-0.74_ang": ["Ge 0.000 0.000 0.000", "C 0.000 0.841 1.711", "Si 1.805 -1.235 -0.251", "Si -1.805 -1.235 -0.251", "Si 0.000 1.244 -1.873", "Si -1.552 1.827 1.578", "Si 1.552 1.828 1.578", "Si 0.000 -0.385 3.082", "C 3.167 0.046 -0.115", "C -3.166 0.046 -0.115", "C 1.572 -2.200 -1.816", "C -1.572 -2.200 -1.816", "C 1.570 2.251 -1.810", "C -1.570 2.251 -1.810", "C 0.000 0.029 -3.310", "Si 1.584 -2.590 1.539", "Si -1.584 -2.590 1.539", "C 3.083 0.708 1.384", "C -3.083 0.708 1.384"], "at_the_reference": ["Ge 0.000 0.000 0.000", "Si -1.762 1.253 0.000", "Si 1.762 1.253 0.000", "Si 0.000 -1.241 -1.772", "Si 0.000 -1.241 1.772", "C 3.154 0.003 0.000", "C -3.154 0.003 0.000", "C -1.578 -2.231 -1.597", "C -1.578 -2.231 1.597", "C 1.579 -2.231 -1.597", "C 1.579 -2.231 1.597", "C -1.580 2.237 -1.591", "C -1.580 2.237 1.591", "C 1.580 2.237 -1.591", "C 1.580 2.237 1.591", "C 0.000 0.000 -3.169", "C 0.000 0.000 3.169"]}, "notes_on_the_results": {"doubts": ["The two farthest sites differ by 0.142 eV, or 6% of the largest energy near the fault, so the reference is that uncertain."]}, "run_times": ["r²SCAN relaxation of the perfect crystal, in the DFT code (2 atoms): 8 s on 8 vCPUs (AMD EPYC).", "a search of a boundary's structures on the learned potential PET-MAD (44 atoms): 53 s on 16 vCPUs (Intel Xeon).", "r²SCAN relaxation of a fault, with single points of it and of the perfect crystal, in the DFT code (44 atoms): 201 s on 16 vCPUs (AMD EPYC).", "a search of a guest's sites and forms on the learned potential PET-MAD (352 atoms): 147 s on 16 vCPUs (Intel Xeon).", "r²SCAN runs of the wide cell without a guest, in the DFT code, 2 runs (352 atoms): 24 to 88 s each on 16 vCPUs (AMD EPYC, Intel Xeon).", "r²SCAN relaxation and single point of a guest at one site, in the DFT code, 6 runs (352 atoms): 315 to 637 s each on 16 vCPUs (AMD EPYC, Intel Xeon, Intel Xeon 6975P-C).", "HSE06 single points on r²SCAN's structures, in the DFT code (352 atoms): 54 s on one H100.", "PBEsol search for the perfect crystal's volume, in the DFT code (2 atoms): 3 s on 8 vCPUs (AMD EPYC).", "PBEsol single points on r²SCAN's structures, in the DFT code, 3 runs (352 atoms): 331 to 497 s each on 16 vCPUs (Intel Xeon, Intel Xeon 6975P-C)."]}